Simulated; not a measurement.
{"material": "P6₃/mmc InSe(0001) on I4₁/amd YVO₄(100)", "family": "junctions of semiconductors and insulators", "design": {"substrate": "YVO4", "film": "InSe", "fit": 1}, "method": "One abrupt interface between two stoichiometric slabs in vacuum, at 0 K, with the film strained to the substrate. Indices are on the axes of each space group's standard setting. Each crystal was relaxed beforehand in r²SCAN+rVV10 in VASP. The learned potential PET-MAD ranked its faces and endings, and with D3 chose the arrangement, and but for magnetic metals and some other magnets set the film's thinning and inner displacements and each slab's far face, which DFT holds as they are. r²SCAN+rVV10 in our DFT code (PAW, 480 eV, dipole correction) relaxed up to 6 Å on each side of the interface, and the same atoms of each slab alone, for up to three pairs of endings. The values are those of the pair with the highest work of separation less the cost of its two cuts, which is the potential's less what the bare slabs gain in DFT. Band edges are those of the unstrained bulk crystals in HSE06, plus any spin–orbit shift from r²SCAN in VASP, lined up by the atoms' potentials in each slab's middle, and followed to the interface along any field there.", "check_against_measurements": {"summary": "The valence offsets were compared with published measurements on 103 pairs, whatever face was measured, and the conduction offsets on 40, many of them derived from measured gaps. They were 0.91 and 0.93 eV off (root mean square). Half of the valence offsets were within 0.38 eV, but 19 missed by over 1 eV, and the worst by 3.9 eV. Sorted afterwards, those with a face that is said to be made neutral by a partly filled plane, or with a warning of a field, did no better than predicting no change, and those with a gap of over 6 eV were about 1.2 eV off. The work and the dipole are unchecked. About a fifth of the library was added after this comparison: most of its magnets, ordered alloys and semimetals, every crystal of over 24 atoms, and those with Pr, Nd or a noble gas.", "properties": {"valence offset": {"bar": "missed, with a mean error in a change of 0.92 eV, against a bar of 0.35 and 1.76 for predicting no change", "least_change_taken_as_resolved": "0.95 eV"}, "conduction offset": {"bar": "missed, with a mean error in a change of 0.70 eV, against a bar of 0.35 and 1.42 for predicting no change", "least_change_taken_as_resolved": "0.95 eV"}}}, "known_limit": "Our DFT code often warns that a k-mesh, which is shifted off Γ, lacks the crystal's symmetry. For 107 bulk crystals with that warning, the HSE06 gaps were within 0.1 eV of VASP's. Its effect on the slabs is untested.", "warnings": ["Nothing tests how far the two crystals would react in time, or whether this interface could be grown. Other faces, endings or oxygen contents can give very different values."], "substrate": {"formula": "YVO4", "space_group": "I4_1/amd", "lattice_lengths_A": [7.104, 7.104, 6.284], "face": "(100)", "cells_in_the_ending": 1, "outer_planes_before_relaxing": "O₂, Y₂V₂O₄ at 1.3 Å, O₂ at 2.6 Å", "on_the_relaxed_bare_face": "each element's outermost atom lies at a depth of 0.0 Å for O, 1.2 Å for V and 1.3 Å for Y", "hse06_gap_eV": 4.45, "r2scan_rvv10_gap_without_spin_orbit_coupling_eV": 3.3, "spin_orbit_coupling_included": true, "bare_ionisation_energy_eV": 8.65, "bare_electron_affinity_eV": 4.2}, "film": {"formula": "InSe", "space_group": "P6_3/mmc", "lattice_lengths_A": [4.026, 4.026, 16.911], "face": "(0001)", "cells_in_the_ending": 1, "outer_planes_before_relaxing": "Se, In at 1.3 Å", "on_the_relaxed_bare_face": "each element's outermost atom lies at a depth of 0.0 Å for Se and 1.2 Å for In", "note": "The lattice lengths are the unstrained crystal's, and the bare levels the strained film's.", "hse06_gap_eV": 1.12, "r2scan_rvv10_gap_without_spin_orbit_coupling_eV": 0.81, "spin_orbit_coupling_included": true, "bare_ionisation_energy_eV": 5.73, "bare_electron_affinity_eV": 4.61}, "fit": "6 cells of InSe(0001) on 2 of YVO₄(100), with [1-100] along [010], in 89.3 Å² and 216 atoms; the film is strained by +4.1% and +1.9% in the plane and −1.9% along its normal", "values": {"valence_offset_eV": 2.99, "conduction_offset_eV": -0.34, "work_of_separation_J_per_m2": 0.28, "shortest_distance_across_A": 3.07, "interface_dipole_eV": 0.07, "alignment": "straddling (type I), with the lower conduction edge in InSe and the higher valence edge in InSe"}, "standard_errors": {}, "definitions": {"valence_offset_eV": "The film's valence edge less the substrate's.", "conduction_offset_eV": "The film's conduction edge less the substrate's.", "work_of_separation_J_per_m2": "The energy to part the interface into two relaxed slabs, with the film still strained.", "shortest_distance_across_A": "The shortest distance between an atom of the substrate and one of the film.", "interface_dipole_eV": "How far joining raises the film's levels against the substrate's, from where a common vacuum level puts them."}, "search": ["the learned potential PET-MAD, with D3's dispersion, relaxed 32 placings, and has a work of separation of 0.30 J/m² for this one", "YVO₄ ends, before relaxing and in one cell of its face, in O₂, Y₂V₂O₄ at 1.3 Å, O₂ at 2.6 Å", "InSe ends, before relaxing and in one cell of its face, in Se, In at 1.3 Å"], "other_endings": [], "bonding": "shortest distance across 3.07 Å (Se–O, the film's atom first); contacts within 1.17 times their covalent radii and 0.7 Å of both atoms' shortest: none", "structure": {"cell_A": [[0.0, 7.104, 0.0], [-12.567, 0.0, 0.0], [0.0, 0.0, 57.6]], "symbols": "O O Y Y V V O O O O O O O O Y Y V V O O O O O O O O Y Y V V O O O O O O O O Y Y V V O O O O O O O O Y Y V V O O O O O O O O Y Y V V O O O O O O O O Y Y V V O O O O O O O O Y Y V V O O O O O O O O Y Y V V O O O O O O O O Y Y V V O O O O O O O O Y Y V V O O O O O O O O Y Y V V O O O O O O Se In In Se Se In In Se Se In In Se Se In In Se Se In In Se Se In In Se Se In In Se Se In In Se Se In In Se Se In In Se Se In In Se Se In In Se Se In In Se Se In In Se Se In In Se Se In In Se Se In In Se Se In In Se", "substrate_atoms": 144, "positions_from_the_learned_potential_A": [[-1.16, 3.55, 6.62], [-0.4, 0.0, 6.63], [-4.75, 7.1, 7.95], [-3.1, 3.55, 7.95], [-6.29, 3.55, 7.81], [-1.56, 7.1, 7.81], [-5.15, 2.25, 7.76], [-2.7, 1.3, 7.76], [-5.15, 4.85, 7.75], [-2.7, 5.8, 7.76], [-0.5, 7.1, 9.19], [-1.07, 3.55, 9.19], [-4.25, 7.1, 10.13], [-3.61, 3.55, 10.13], [-1.56, 3.55, 11.41], [-6.3, 7.1, 11.41], [-3.14, 7.1, 11.44], [-4.71, 3.55, 11.44], [-2.06, 5.8, 11.45], [-5.8, 4.86, 11.44], [-2.06, 1.31, 11.44], [-5.8, 2.24, 11.44], [-3.62, 3.55, 12.74], [-4.24, 0.0, 12.74], [-1.09, 3.55, 13.67], [-0.48, 0.0, 13.67], [-4.71, 0.0, 14.98], [-3.14, 3.55, 14.98], [-6.28, 3.55, 14.98], [-1.57, 0.0, 14.98], [-5.19, 2.24, 14.98], [-2.67, 1.31, 14.98], [-5.19, 4.87, 14.98], [-2.67, 5.79, 14.98], [-0.48, 0.0, 16.29], [-1.09, 3.55, 16.29], [-4.24, 0.0, 17.22], [-3.62, 3.55, 17.22], [-1.57, 3.55, 18.53], [-6.28, 0.0, 18.53], [-3.14, 0.0, 18.53], [-4.71, 3.55, 18.53], [-2.05, 5.79, 18.53], [-5.81, 4.87, 18.53], [-2.05, 1.31, 18.53], [-5.81, 2.24, 18.53], [-3.62, 3.55, 19.85], [-4.24, 0.0, 19.85], [-1.09, 3.55, 20.77], [-0.48, 0.0, 20.77], [-4.7, 0.0, 22.08], [-3.16, 3.55, 22.08], [-6.29, 3.56, 22.08], [-1.57, 7.1, 22.08], [-5.2, 2.25, 22.09], [-2.66, 1.31, 22.09], [-5.2, 4.86, 22.06], [-2.65, 5.79, 22.06], [-0.46, 7.09, 23.39], [-1.11, 3.54, 23.39], [-4.21, 7.01, 24.33], [-3.65, 3.65, 24.32], [-1.61, 3.56, 25.56], [-6.25, 0.0, 25.56], [-3.15, 0.01, 25.68], [-4.71, 3.55, 25.68], [-2.02, 5.81, 25.88], [-5.84, 4.86, 25.87], [-2.01, 1.31, 25.61], [-5.85, 2.26, 25.62], [-3.56, 3.43, 26.89], [-4.29, 0.14, 26.89], [-7.45, 3.55, 6.62], [-6.69, 0.0, 6.63], [-11.03, 7.1, 7.95], [-9.39, 3.55, 7.95], [-0.01, 3.55, 7.81], [-7.84, 7.1, 7.81], [-11.43, 2.25, 7.76], [-8.99, 1.3, 7.76], [-11.43, 4.85, 7.75], [-8.98, 5.8, 7.76], [-6.78, 7.1, 9.19], [-7.35, 3.55, 9.19], [-10.53, 7.1, 10.13], [-9.89, 3.55, 10.13], [-7.84, 3.55, 11.41], [-0.01, 7.1, 11.41], [-9.43, 7.1, 11.44], [-10.99, 3.55, 11.44], [-8.34, 5.8, 11.45], [-12.08, 4.86, 11.44], [-8.34, 1.31, 11.44], [-12.08, 2.24, 11.44], [-9.9, 3.55, 12.74], [-10.52, 0.0, 12.74], [-7.38, 3.55, 13.67], [-6.76, 0.0, 13.67], [-11.0, 0.0, 14.98], [-9.43, 3.55, 14.98], [0.0, 3.55, 14.98], [-7.85, 0.0, 14.98], [-11.47, 2.24, 14.98], [-8.95, 1.31, 14.98], [-11.47, 4.87, 14.98], [-8.95, 5.79, 14.98], [-6.76, 0.0, 16.29], [-7.38, 3.55, 16.29], [-10.52, 0.0, 17.22], [-9.9, 3.55, 17.22], [-7.85, 3.55, 18.53], [0.0, 0.0, 18.53], [-9.43, 0.0, 18.53], [-11.0, 3.55, 18.53], [-8.33, 5.79, 18.53], [-12.09, 4.87, 18.53], [-8.33, 1.31, 18.53], [-12.09, 2.24, 18.53], [-9.9, 3.55, 19.85], [-10.52, 0.0, 19.85], [-7.38, 3.55, 20.77], [-6.76, 0.0, 20.77], [-10.98, 0.0, 22.08], [-9.44, 3.55, 22.08], [-0.01, 3.55, 22.08], [-7.85, 0.0, 22.08], [-11.49, 2.24, 22.07], [-8.94, 1.31, 22.07], [-11.48, 4.86, 22.09], [-8.94, 5.8, 22.09], [-6.74, 0.02, 23.39], [-7.4, 3.58, 23.39], [-10.49, 0.09, 24.32], [-9.93, 3.46, 24.32], [-7.89, 3.55, 25.56], [-12.53, 0.0, 25.56], [-9.43, 7.1, 25.68], [-10.99, 3.56, 25.68], [-8.29, 5.81, 25.62], [-12.13, 4.85, 25.62], [-8.3, 1.31, 25.87], [-12.12, 2.25, 25.87], [-9.85, 3.68, 26.89], [-10.58, 6.98, 26.88], [-3.96, 5.34, 50.98], [-6.06, 4.18, 49.77], [-6.06, 4.17, 46.97], [-3.97, 5.34, 45.77], [-6.07, 4.18, 42.68], [-3.97, 5.34, 41.48], [-3.97, 5.34, 38.68], [-6.06, 4.18, 37.47], [-3.97, 5.34, 34.38], [-6.07, 4.17, 33.2], [-6.06, 4.18, 30.4], [-3.96, 5.33, 29.25], [-8.15, 5.34, 50.98], [-10.24, 4.18, 49.77], [-10.25, 4.17, 46.97], [-8.16, 5.34, 45.77], [-10.26, 4.18, 42.68], [-8.16, 5.34, 41.48], [-8.16, 5.34, 38.68], [-10.25, 4.18, 37.47], [-8.16, 5.34, 34.38], [-10.26, 4.18, 33.16], [-10.24, 4.18, 30.34], [-8.12, 5.35, 29.18], [-6.06, 1.79, 50.98], [-8.15, 0.63, 49.77], [-8.16, 0.62, 46.97], [-6.06, 1.79, 45.77], [-8.16, 0.63, 42.68], [-6.07, 1.79, 41.48], [-6.06, 1.79, 38.68], [-8.16, 0.62, 37.47], [-6.07, 1.79, 34.38], [-8.16, 0.62, 33.19], [-8.16, 0.63, 30.4], [-6.08, 1.8, 29.18], [-12.34, 5.34, 50.98], [-1.87, 4.18, 49.77], [-1.87, 4.17, 46.97], [-12.35, 5.34, 45.77], [-1.88, 4.18, 42.68], [-12.35, 5.34, 41.48], [-12.35, 5.34, 38.68], [-1.88, 4.18, 37.47], [-12.35, 5.34, 34.38], [-1.87, 4.17, 33.19], [-1.88, 4.16, 30.4], [-12.37, 5.34, 29.18], [-10.24, 1.79, 50.98], [-12.34, 0.63, 49.77], [-12.35, 0.62, 46.97], [-10.25, 1.79, 45.77], [-12.35, 0.63, 42.68], [-10.26, 1.79, 41.48], [-10.25, 1.79, 38.68], [-12.35, 0.62, 37.47], [-10.25, 1.79, 34.38], [-12.35, 0.62, 33.19], [-12.34, 0.61, 30.4], [-10.25, 1.77, 29.25], [-1.87, 1.79, 50.98], [-3.96, 0.63, 49.77], [-3.97, 0.62, 46.97], [-1.87, 1.79, 45.77], [-3.97, 0.63, 42.68], [-1.88, 1.79, 41.48], [-1.88, 1.79, 38.68], [-3.97, 0.62, 37.47], [-1.88, 1.79, 34.38], [-3.97, 0.63, 33.16], [-3.97, 0.63, 30.34], [-1.84, 1.78, 29.18]], "relaxed_positions_A": [[-1.16, 3.55, 6.62], [-0.4, 0.0, 6.63], [-4.75, 7.1, 7.95], [-3.1, 3.55, 7.95], [-6.29, 3.55, 7.81], [-1.56, 7.1, 7.81], [-5.15, 2.25, 7.76], [-2.7, 1.3, 7.76], [-5.15, 4.85, 7.75], [-2.7, 5.8, 7.76], [-0.5, 7.1, 9.19], [-1.07, 3.55, 9.19], [-4.25, 7.1, 10.13], [-3.61, 3.55, 10.13], [-1.56, 3.55, 11.41], [-6.3, 7.1, 11.41], [-3.14, 7.1, 11.44], [-4.71, 3.55, 11.44], [-2.06, 5.8, 11.45], [-5.8, 4.86, 11.44], [-2.06, 1.31, 11.44], [-5.8, 2.24, 11.44], [-3.62, 3.55, 12.74], [-4.24, 0.0, 12.74], [-1.09, 3.55, 13.67], [-0.48, 0.0, 13.67], [-4.71, 0.0, 14.98], [-3.14, 3.55, 14.98], [-6.28, 3.55, 14.98], [-1.57, 0.0, 14.98], [-5.19, 2.24, 14.98], [-2.67, 1.31, 14.98], [-5.19, 4.87, 14.98], [-2.67, 5.79, 14.98], [-0.48, 0.0, 16.29], [-1.09, 3.55, 16.29], [-4.24, 0.0, 17.22], [-3.62, 3.55, 17.22], [-1.57, 3.55, 18.53], [-6.28, 0.0, 18.53], [-3.14, 0.0, 18.53], [-4.71, 3.55, 18.53], [-2.05, 5.79, 18.53], [-5.81, 4.87, 18.53], [-2.05, 1.31, 18.53], [-5.81, 2.24, 18.53], [-3.62, 3.55, 19.85], [-4.24, 0.0, 19.85], [-1.09, 3.55, 20.77], [-0.48, 0.0, 20.77], [-4.7, 0.0, 22.09], [-3.15, 3.55, 22.09], [-6.29, 3.56, 22.08], [-1.57, 7.1, 22.08], [-5.2, 2.25, 22.09], [-2.66, 1.31, 22.09], [-5.21, 4.87, 22.06], [-2.65, 5.79, 22.06], [-0.47, 7.08, 23.39], [-1.11, 3.53, 23.39], [-4.21, 7.01, 24.31], [-3.64, 3.65, 24.31], [-1.61, 3.55, 25.58], [-6.25, 0.0, 25.58], [-3.15, 0.01, 25.67], [-4.71, 3.55, 25.67], [-2.02, 5.8, 25.86], [-5.84, 4.86, 25.86], [-2.01, 1.3, 25.59], [-5.85, 2.25, 25.59], [-3.57, 3.42, 26.87], [-4.29, 0.14, 26.87], [-7.45, 3.55, 6.62], [-6.69, 0.0, 6.63], [-11.03, 7.1, 7.95], [-9.39, 3.55, 7.95], [-0.01, 3.55, 7.81], [-7.84, 7.1, 7.81], [-11.43, 2.25, 7.76], [-8.99, 1.3, 7.76], [-11.43, 4.85, 7.75], [-8.98, 5.8, 7.76], [-6.78, 7.1, 9.19], [-7.35, 3.55, 9.19], [-10.53, 7.1, 10.13], [-9.89, 3.55, 10.13], [-7.84, 3.55, 11.41], [-0.01, 7.1, 11.41], [-9.43, 7.1, 11.44], [-10.99, 3.55, 11.44], [-8.34, 5.8, 11.45], [-12.08, 4.86, 11.44], [-8.34, 1.31, 11.44], [-12.08, 2.24, 11.44], [-9.9, 3.55, 12.74], [-10.52, 0.0, 12.74], [-7.38, 3.55, 13.67], [-6.76, 0.0, 13.67], [-11.0, 0.0, 14.98], [-9.43, 3.55, 14.98], [0.0, 3.55, 14.98], [-7.85, 0.0, 14.98], [-11.47, 2.24, 14.98], [-8.95, 1.31, 14.98], [-11.47, 4.87, 14.98], [-8.95, 5.79, 14.98], [-6.76, 0.0, 16.29], [-7.38, 3.55, 16.29], [-10.52, 0.0, 17.22], [-9.9, 3.55, 17.22], [-7.85, 3.55, 18.53], [0.0, 0.0, 18.53], [-9.43, 0.0, 18.53], [-11.0, 3.55, 18.53], [-8.33, 5.79, 18.53], [-12.09, 4.87, 18.53], [-8.33, 1.31, 18.53], [-12.09, 2.24, 18.53], [-9.9, 3.55, 19.85], [-10.52, 0.0, 19.85], [-7.38, 3.55, 20.77], [-6.76, 0.0, 20.77], [-10.99, -0.0, 22.09], [-9.44, 3.55, 22.09], [-0.01, 3.55, 22.08], [-7.85, 0.01, 22.08], [-11.49, 2.24, 22.06], [-8.93, 1.32, 22.06], [-11.48, 4.86, 22.09], [-8.94, 5.8, 22.09], [-6.75, 0.03, 23.39], [-7.39, 3.58, 23.39], [-10.5, 0.09, 24.31], [-9.93, 3.46, 24.31], [-7.89, 3.55, 25.58], [-12.53, -0.0, 25.58], [-9.43, 7.1, 25.67], [-10.99, 3.56, 25.67], [-8.29, 5.8, 25.59], [-12.13, 4.85, 25.59], [-8.3, 1.3, 25.86], [-12.12, 2.25, 25.85], [-9.85, 3.69, 26.87], [-10.58, 6.97, 26.87], [-3.95, 5.35, 50.97], [-6.05, 4.18, 49.77], [-6.06, 4.17, 46.97], [-3.96, 5.34, 45.77], [-6.06, 4.18, 42.67], [-3.97, 5.35, 41.47], [-3.96, 5.35, 38.68], [-6.06, 4.18, 37.47], [-3.96, 5.34, 34.38], [-6.06, 4.17, 33.2], [-6.06, 4.18, 30.42], [-3.96, 5.32, 29.25], [-8.14, 5.35, 50.97], [-10.24, 4.18, 49.77], [-10.25, 4.17, 46.97], [-8.15, 5.34, 45.77], [-10.25, 4.18, 42.67], [-8.16, 5.35, 41.47], [-8.15, 5.35, 38.68], [-10.25, 4.18, 37.47], [-8.15, 5.34, 34.38], [-10.25, 4.19, 33.15], [-10.24, 4.19, 30.33], [-8.11, 5.36, 29.18], [-6.05, 1.79, 50.97], [-8.14, 0.63, 49.77], [-8.15, 0.62, 46.97], [-6.06, 1.79, 45.77], [-8.16, 0.63, 42.67], [-6.06, 1.8, 41.47], [-6.06, 1.8, 38.68], [-8.15, 0.63, 37.47], [-6.06, 1.79, 34.38], [-8.15, 0.62, 33.2], [-8.16, 0.63, 30.42], [-6.1, 1.81, 29.17], [-12.33, 5.35, 50.97], [-1.86, 4.18, 49.77], [-1.87, 4.17, 46.97], [-12.34, 5.34, 45.77], [-1.87, 4.18, 42.67], [-12.34, 5.35, 41.47], [-12.34, 5.35, 38.68], [-1.87, 4.18, 37.47], [-12.34, 5.34, 34.38], [-1.87, 4.17, 33.2], [-1.87, 4.16, 30.42], [-12.38, 5.34, 29.17], [-10.24, 1.79, 50.97], [-12.33, 0.63, 49.77], [-12.34, 0.62, 46.97], [-10.25, 1.79, 45.77], [-12.35, 0.63, 42.67], [-10.25, 1.8, 41.47], [-10.25, 1.8, 38.68], [-12.34, 0.63, 37.47], [-10.25, 1.79, 34.38], [-12.35, 0.62, 33.2], [-12.34, 0.61, 30.42], [-10.25, 1.77, 29.25], [-1.86, 1.79, 50.97], [-3.96, 0.63, 49.77], [-3.96, 0.62, 46.97], [-1.87, 1.79, 45.77], [-3.97, 0.63, 42.67], [-1.87, 1.8, 41.47], [-1.87, 1.8, 38.68], [-3.96, 0.63, 37.47], [-1.87, 1.79, 34.38], [-3.96, 0.64, 33.15], [-3.97, 0.63, 30.33], [-1.82, 1.79, 29.18]], "largest_force_eV_per_A": 0.066}, "run_times": ["structure search with the learned potential PET-MAD and D3 (216 atoms): 394 s on 16 vCPUs (AMD EPYC).", "r²SCAN+rVV10 potentials and edges of a bulk crystal in our DFT code, 2 runs (8 to 12 atoms): 8 to 9 s each on 16 vCPUs (AMD EPYC, Intel Xeon).", "HSE06 band edges of a bulk crystal in our DFT code, 2 runs (8 to 12 atoms): 14 to 21 s each on 16 vCPUs (Intel Xeon).", "r²SCAN+rVV10 relaxation of a slab in our DFT code, 3 runs (72 to 216 atoms): 55 to 625 s each on 16 vCPUs (AMD EPYC, Intel Xeon).", "r²SCAN+rVV10 single point of a slab in our DFT code, 3 runs (72 to 216 atoms): 69 to 389 s each on 16 vCPUs (AMD EPYC, Intel Xeon)."]}